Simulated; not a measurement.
{"material": "I4/mcm BaTe₂(100) on Pmn2₁ Te₂SO₇(010)", "family": "junctions of semiconductors and insulators", "design": {"substrate": "Te2SO7", "film": "BaTe2", "fit": 1}, "method": "One abrupt interface between two stoichiometric slabs in vacuum, at 0 K, with the film strained to the substrate. Indices are on the axes of each space group's standard setting. Each crystal was relaxed beforehand in r²SCAN+rVV10 in VASP. The learned potential PET-MAD ranked its faces and endings, and with D3 chose the arrangement, and but for magnetic metals and some other magnets set the film's thinning and inner displacements and each slab's far face, which DFT holds as they are. r²SCAN+rVV10 in our DFT code (PAW, 480 eV, dipole correction) relaxed up to 6 Å on each side of the interface, and the same atoms of each slab alone, for up to three pairs of endings. The values are those of the pair with the highest work of separation less the cost of its two cuts, which is the potential's less what the bare slabs gain in DFT. Band edges are those of the unstrained bulk crystals in HSE06, plus any spin–orbit shift from r²SCAN in VASP, lined up by the atoms' potentials in each slab's middle, and followed to the interface along any field there.", "check_against_measurements": {"summary": "The valence offsets were compared with published measurements on 103 pairs, whatever face was measured, and the conduction offsets on 40, many of them derived from measured gaps. They were 0.91 and 0.93 eV off (root mean square). Half of the valence offsets were within 0.38 eV, but 19 missed by over 1 eV, and the worst by 3.9 eV. Sorted afterwards, those with a face that is said to be made neutral by a partly filled plane, or with a warning of a field, did no better than predicting no change, and those with a gap of over 6 eV were about 1.2 eV off. The work and the dipole are unchecked. About a fifth of the library was added after this comparison: most of its magnets, ordered alloys and semimetals, every crystal of over 24 atoms, and those with Pr, Nd or a noble gas.", "properties": {"valence offset": {"bar": "missed, with a mean error in a change of 0.92 eV, against a bar of 0.35 and 1.76 for predicting no change", "least_change_taken_as_resolved": "0.95 eV"}, "conduction offset": {"bar": "missed, with a mean error in a change of 0.70 eV, against a bar of 0.35 and 1.42 for predicting no change", "least_change_taken_as_resolved": "0.95 eV"}}}, "warnings": ["Nothing tests how far the two crystals would react in time, or whether this interface could be grown. Other faces, endings or oxygen contents can give very different values."], "caution": "Some of these results are doubtful; see the notes after them.", "substrate": {"formula": "Te2SO7", "space_group": "Pmn2_1", "lattice_lengths_A": [8.824, 6.931, 4.598], "face": "(010)", "cells_in_the_ending": 1, "outer_planes_before_relaxing": "O, SO₂ at 1.5 Å, O at 2.4 Å", "on_the_relaxed_bare_face": "each element's outermost atom lies at a depth of 0.0 Å for O, 1.3 Å for S and 3.2 Å for Te", "hse06_gap_eV": 4.83, "r2scan_rvv10_gap_without_spin_orbit_coupling_eV": 4.11, "spin_orbit_coupling_included": true, "bare_ionisation_energy_eV": 9.12, "bare_electron_affinity_eV": 4.29}, "film": {"formula": "BaTe2", "space_group": "I4/mcm", "lattice_lengths_A": [7.206, 7.206, 8.941], "face": "(100)", "cells_in_the_ending": 1, "outer_planes_before_relaxing": "Te₂, Ba₂ at 1.0 Å, Te₂ at 2.0 Å", "on_the_relaxed_bare_face": "each element's outermost atom lies at a depth of 0.0 Å for Te and 1.2 Å for Ba", "note": "The lattice lengths are the unstrained crystal's, and the bare levels the strained film's.", "hse06_gap_eV": 1.08, "r2scan_rvv10_gap_without_spin_orbit_coupling_eV": 0.75, "spin_orbit_coupling_included": true, "bare_ionisation_energy_eV": 4.5, "bare_electron_affinity_eV": 3.42}, "fit": "2 cells of BaTe₂(100) on 3 of Te₂SO₇(010), with [001] along [100], in 121.7 Å² and 264 atoms; the film is strained by −1.3% and −4.3% in the plane and +3.5% along its normal", "values": {"valence_offset_eV": 4.25, "conduction_offset_eV": 0.51, "work_of_separation_J_per_m2": 0.18, "shortest_distance_across_A": 2.75, "interface_dipole_eV": -0.36, "alignment": "staggered (type II), with the lower conduction edge in Te₂SO₇ and the higher valence edge in BaTe₂"}, "standard_errors": {}, "definitions": {"valence_offset_eV": "The film's valence edge less the substrate's.", "conduction_offset_eV": "The film's conduction edge less the substrate's.", "work_of_separation_J_per_m2": "The energy to part the interface into two relaxed slabs, with the film still strained.", "shortest_distance_across_A": "The shortest distance between an atom of the substrate and one of the film.", "interface_dipole_eV": "How far joining raises the film's levels against the substrate's, from where a common vacuum level puts them."}, "search": ["the learned potential PET-MAD, with D3's dispersion, relaxed 32 placings, and has a work of separation of 0.38 J/m² for this one", "Te₂SO₇ ends, before relaxing and in one cell of its face, in O, SO₂ at 1.5 Å, O at 2.4 Å", "BaTe₂ ends, before relaxing and in one cell of its face, in Te₂, Ba₂ at 1.0 Å, Te₂ at 2.0 Å"], "other_endings": [], "bonding": "shortest distance across 2.75 Å (Ba–O, the film's atom first); contacts within 1.17 times their covalent radii and 0.7 Å of both atoms' shortest: Ba–O 2.5 per nm² at 2.75–3.16 Å", "structure": {"cell_A": [[0.0, 8.824, 0.0], [-13.794, 0.0, 0.0], [0.0, 0.0, 64.0]], "symbols": "O S O O O Te Te O O O O O O Te Te O O O O S S O O O O Te Te O O O O O O Te Te O O O O S S O O O O Te Te O O O O O O Te Te O O O S O O S O O O Te Te O O O O O O Te Te O O O O S S O O O O Te Te O O O O O O Te Te O O O O S S O O O O Te Te O O O O O O Te Te O O O S O O S O O O Te Te O O O O O O Te Te O O O O S S O O O O Te Te O O O O O O Te Te O O O O S S O O O O Te Te O O O O O O Te Te O O O S O Te Te Ba Ba Te Te Te Te Ba Ba Te Te Te Te Ba Ba Te Te Te Te Ba Ba Te Te Te Te Ba Ba Te Te Te Te Ba Ba Te Te Te Te Ba Ba Te Te Te Te Ba Ba Te Te Te Te Ba Ba Te Te Te Te Ba Ba Te Te Te Te Ba Ba Te Te Te Te Ba Ba Te Te Te Te Ba Ba Te Te Te Te Ba Ba Te Te", "substrate_atoms": 180, "positions_from_the_learned_potential_A": [[-8.88, 4.42, 7.44], [-4.87, 4.42, 8.73], [-5.73, 3.19, 8.95], [-5.73, 5.64, 8.95], [-8.47, 4.41, 9.86], [-6.89, 2.67, 10.72], [-6.9, 6.15, 10.72], [-5.22, 1.97, 11.33], [-5.23, 6.86, 11.34], [-6.38, 4.41, 11.39], [-8.68, 8.82, 12.68], [-7.51, 2.4, 12.64], [-7.52, 6.41, 12.65], [-4.6, 1.78, 13.25], [-4.61, 7.05, 13.25], [-9.06, 4.41, 14.24], [-6.17, 0.0, 14.37], [-8.09, 1.22, 15.16], [-8.09, 7.6, 15.16], [-7.26, 0.0, 15.37], [-4.96, 4.41, 15.61], [-5.79, 3.19, 15.82], [-5.79, 5.63, 15.82], [-8.47, 4.41, 16.61], [-6.76, 0.0, 16.74], [-6.91, 2.64, 17.72], [-6.91, 6.18, 17.72], [-5.19, 2.09, 18.3], [-5.19, 6.73, 18.3], [-6.48, 4.41, 18.33], [-8.78, 0.0, 19.59], [-7.49, 2.32, 19.61], [-7.49, 6.5, 19.61], [-4.62, 1.77, 20.2], [-4.62, 7.06, 20.2], [-9.06, 4.41, 21.17], [-6.17, 0.0, 21.3], [-8.09, 1.22, 22.09], [-8.09, 7.6, 22.09], [-7.26, 0.0, 22.3], [-4.96, 4.41, 22.54], [-5.79, 3.19, 22.75], [-5.79, 5.63, 22.75], [-8.47, 4.41, 23.54], [-6.76, 0.0, 23.68], [-6.92, 2.65, 24.61], [-6.91, 6.2, 24.61], [-5.21, 2.05, 25.26], [-5.19, 6.79, 25.24], [-6.4, 4.42, 25.21], [-8.6, 8.81, 26.51], [-7.54, 2.44, 26.54], [-7.49, 6.42, 26.56], [-4.64, 1.81, 27.16], [-4.64, 7.06, 27.14], [-6.17, 0.11, 28.58], [-8.25, 1.31, 28.94], [-8.18, 7.68, 29.05], [-7.42, 0.12, 29.35], [-7.26, 0.23, 30.78], [-4.28, 4.42, 7.44], [-0.27, 4.42, 8.73], [-1.14, 3.19, 8.95], [-1.13, 5.64, 8.95], [-3.87, 4.41, 9.86], [-2.29, 2.67, 10.72], [-2.3, 6.15, 10.72], [-0.62, 1.97, 11.33], [-0.63, 6.86, 11.34], [-1.78, 4.41, 11.39], [-4.08, 8.82, 12.68], [-2.91, 2.4, 12.64], [-2.92, 6.41, 12.65], [-0.0, 1.78, 13.25], [-0.01, 7.05, 13.25], [-4.46, 4.41, 14.24], [-1.58, 0.0, 14.37], [-3.5, 1.22, 15.16], [-3.5, 7.6, 15.16], [-2.66, 0.0, 15.37], [-0.36, 4.41, 15.61], [-1.2, 3.19, 15.82], [-1.2, 5.63, 15.82], [-3.88, 4.41, 16.61], [-2.16, 0.0, 16.74], [-2.32, 2.64, 17.72], [-2.32, 6.18, 17.72], [-0.6, 2.09, 18.3], [-0.6, 6.73, 18.3], [-1.88, 4.41, 18.33], [-4.18, 0.0, 19.59], [-2.9, 2.32, 19.61], [-2.9, 6.5, 19.61], [-0.02, 1.77, 20.2], [-0.02, 7.06, 20.2], [-4.46, 4.41, 21.17], [-1.58, 0.0, 21.3], [-3.5, 1.22, 22.09], [-3.5, 7.6, 22.09], [-2.66, 0.0, 22.3], [-0.36, 4.41, 22.54], [-1.2, 3.19, 22.75], [-1.2, 5.63, 22.75], [-3.88, 4.41, 23.54], [-2.17, 0.0, 23.68], [-2.32, 2.64, 24.62], [-2.33, 6.18, 24.6], [-0.63, 2.01, 25.28], [-0.64, 6.81, 25.23], [-1.81, 4.41, 25.22], [-4.22, 0.03, 26.57], [-2.95, 2.45, 26.58], [-2.96, 6.4, 26.57], [-13.75, 1.71, 27.13], [-0.01, 7.02, 27.13], [-1.58, 8.81, 28.06], [-3.42, 1.25, 28.98], [-3.47, 7.62, 29.0], [-2.61, 0.0, 29.14], [-2.0, 8.82, 30.46], [-13.47, 4.42, 7.44], [-9.47, 4.42, 8.73], [-10.33, 3.19, 8.95], [-10.33, 5.64, 8.95], [-13.06, 4.41, 9.86], [-11.49, 2.67, 10.72], [-11.5, 6.15, 10.72], [-9.82, 1.97, 11.33], [-9.83, 6.86, 11.34], [-10.98, 4.41, 11.39], [-13.28, 8.82, 12.68], [-12.11, 2.4, 12.64], [-12.12, 6.41, 12.65], [-9.2, 1.78, 13.25], [-9.2, 7.05, 13.25], [-13.66, 4.41, 14.24], [-10.77, 0.0, 14.37], [-12.69, 1.22, 15.16], [-12.69, 7.6, 15.16], [-11.86, 0.0, 15.37], [-9.56, 4.41, 15.61], [-10.39, 3.19, 15.82], [-10.39, 5.63, 15.82], [-13.07, 4.41, 16.61], [-11.36, 0.0, 16.74], [-11.51, 2.64, 17.72], [-11.51, 6.18, 17.72], [-9.79, 2.09, 18.3], [-9.79, 6.73, 18.3], [-11.08, 4.41, 18.33], [-13.38, 0.0, 19.59], [-12.09, 2.32, 19.61], [-12.09, 6.5, 19.61], [-9.21, 1.77, 20.2], [-9.21, 7.06, 20.2], [-13.66, 4.41, 21.17], [-10.77, 0.0, 21.3], [-12.69, 1.22, 22.09], [-12.69, 7.6, 22.09], [-11.86, 0.0, 22.3], [-9.56, 4.41, 22.54], [-10.39, 3.19, 22.75], [-10.39, 5.63, 22.75], [-13.07, 4.41, 23.54], [-11.36, 0.01, 23.68], [-11.49, 2.62, 24.56], [-11.5, 6.16, 24.61], [-9.8, 1.96, 25.14], [-9.82, 6.82, 25.24], [-10.96, 4.38, 25.19], [-13.27, 8.77, 26.51], [-12.09, 2.39, 26.53], [-12.16, 6.28, 26.54], [-9.24, 1.74, 27.06], [-9.2, 7.08, 27.13], [-10.78, 8.72, 27.85], [-12.48, 1.09, 29.05], [-12.57, 7.49, 28.94], [-11.67, 8.67, 29.07], [-10.86, 8.54, 30.27], [-13.67, 1.8, 56.55], [-11.58, 6.21, 56.56], [-2.28, 8.42, 55.3], [-2.29, 4.0, 55.29], [-11.81, 1.79, 54.5], [-13.45, 6.21, 54.5], [-10.11, 6.21, 52.71], [-1.35, 1.8, 52.71], [-12.63, 4.0, 51.71], [-12.63, 8.41, 51.7], [-1.36, 6.2, 50.66], [-10.11, 1.8, 50.67], [-13.55, 1.8, 49.01], [-11.7, 6.2, 49.0], [-9.18, 8.41, 47.97], [-9.18, 4.0, 47.97], [-11.71, 1.79, 46.93], [-13.56, 6.21, 46.94], [-10.1, 6.21, 45.28], [-1.36, 1.79, 45.27], [-12.63, 4.0, 44.25], [-12.63, 8.41, 44.24], [-1.36, 6.2, 43.2], [-10.11, 1.8, 43.21], [-13.55, 1.8, 41.55], [-11.7, 6.2, 41.55], [-9.18, 8.41, 40.52], [-9.18, 4.0, 40.51], [-11.71, 1.79, 39.47], [-13.56, 6.21, 39.48], [-10.1, 6.21, 37.82], [-1.36, 1.79, 37.82], [-12.6, 4.01, 36.77], [-12.59, 8.42, 36.78], [-1.34, 6.25, 35.76], [-10.06, 1.75, 35.67], [-13.68, 1.81, 34.28], [-11.64, 6.27, 34.09], [-2.37, 8.45, 33.05], [-9.11, 4.01, 33.23], [-11.77, 2.07, 32.35], [-13.6, 6.26, 32.15], [-6.77, 1.8, 56.55], [-4.69, 6.21, 56.56], [-9.18, 8.42, 55.3], [-9.18, 4.0, 55.29], [-4.91, 1.79, 54.5], [-6.55, 6.21, 54.5], [-3.22, 6.21, 52.71], [-8.25, 1.8, 52.71], [-5.73, 4.0, 51.71], [-5.74, 8.41, 51.7], [-8.26, 6.2, 50.66], [-3.21, 1.8, 50.67], [-6.65, 1.8, 49.01], [-4.81, 6.2, 49.0], [-2.29, 8.41, 47.97], [-2.28, 4.0, 47.97], [-4.81, 1.79, 46.93], [-6.66, 6.21, 46.94], [-3.21, 6.21, 45.28], [-8.26, 1.79, 45.27], [-5.74, 4.0, 44.25], [-5.73, 8.41, 44.24], [-8.26, 6.2, 43.2], [-3.21, 1.8, 43.21], [-6.65, 1.8, 41.55], [-4.81, 6.2, 41.55], [-2.29, 8.41, 40.52], [-2.28, 4.0, 40.51], [-4.81, 1.79, 39.47], [-6.66, 6.21, 39.48], [-3.21, 6.21, 37.82], [-8.26, 1.79, 37.82], [-5.77, 4.01, 36.79], [-5.75, 8.41, 36.76], [-8.27, 6.28, 35.74], [-3.26, 1.82, 35.79], [-6.59, 1.77, 34.03], [-4.87, 6.15, 34.09], [-9.21, 8.43, 32.51], [-2.24, 4.05, 33.2], [-4.7, 1.99, 32.03], [-6.61, 5.95, 31.97]], "relaxed_positions_A": [[-8.88, 4.42, 7.44], [-4.87, 4.42, 8.73], [-5.73, 3.19, 8.95], [-5.73, 5.64, 8.95], [-8.47, 4.41, 9.86], [-6.89, 2.67, 10.72], [-6.9, 6.15, 10.72], [-5.22, 1.97, 11.33], [-5.23, 6.86, 11.34], [-6.38, 4.41, 11.39], [-8.68, 8.82, 12.68], [-7.51, 2.4, 12.64], [-7.52, 6.41, 12.65], [-4.6, 1.78, 13.25], [-4.61, 7.05, 13.25], [-9.06, 4.41, 14.24], [-6.17, 0.0, 14.37], [-8.09, 1.22, 15.16], [-8.09, 7.6, 15.16], [-7.26, 0.0, 15.37], [-4.96, 4.41, 15.61], [-5.79, 3.19, 15.82], [-5.79, 5.63, 15.82], [-8.47, 4.41, 16.61], [-6.76, 0.0, 16.74], [-6.91, 2.64, 17.72], [-6.91, 6.18, 17.72], [-5.19, 2.09, 18.3], [-5.19, 6.73, 18.3], [-6.48, 4.41, 18.33], [-8.78, 0.0, 19.59], [-7.49, 2.32, 19.61], [-7.49, 6.5, 19.61], [-4.62, 1.77, 20.2], [-4.62, 7.06, 20.2], [-9.06, 4.41, 21.17], [-6.17, 0.0, 21.3], [-8.09, 1.22, 22.09], [-8.09, 7.6, 22.09], [-7.26, 0.0, 22.3], [-4.96, 4.41, 22.54], [-5.79, 3.19, 22.75], [-5.79, 5.63, 22.75], [-8.47, 4.41, 23.54], [-6.76, 0.0, 23.67], [-6.9, 2.65, 24.66], [-6.89, 6.2, 24.67], [-5.2, 2.1, 25.31], [-5.17, 6.75, 25.28], [-6.44, 4.43, 25.25], [-8.61, 8.82, 26.48], [-7.55, 2.45, 26.55], [-7.46, 6.45, 26.57], [-4.63, 1.81, 27.23], [-4.63, 7.05, 27.2], [-6.16, 0.15, 28.67], [-8.28, 1.33, 28.91], [-8.18, 7.71, 29.0], [-7.44, 0.16, 29.39], [-7.39, 0.25, 30.81], [-4.28, 4.42, 7.44], [-0.27, 4.42, 8.73], [-1.14, 3.19, 8.95], [-1.13, 5.64, 8.95], [-3.87, 4.41, 9.86], [-2.29, 2.67, 10.72], [-2.3, 6.15, 10.72], [-0.62, 1.97, 11.33], [-0.63, 6.86, 11.34], [-1.78, 4.41, 11.39], [-4.08, 8.82, 12.68], [-2.91, 2.4, 12.64], [-2.92, 6.41, 12.65], [-0.0, 1.78, 13.25], [-0.01, 7.05, 13.25], [-4.46, 4.41, 14.24], [-1.58, 0.0, 14.37], [-3.5, 1.22, 15.16], [-3.5, 7.6, 15.16], [-2.66, 0.0, 15.37], [-0.36, 4.41, 15.61], [-1.2, 3.19, 15.82], [-1.2, 5.63, 15.82], [-3.88, 4.41, 16.61], [-2.16, 0.0, 16.74], [-2.32, 2.64, 17.72], [-2.32, 6.18, 17.72], [-0.6, 2.09, 18.3], [-0.6, 6.73, 18.3], [-1.88, 4.41, 18.33], [-4.18, 0.0, 19.59], [-2.9, 2.32, 19.61], [-2.9, 6.5, 19.61], [-0.02, 1.77, 20.2], [-0.02, 7.06, 20.2], [-4.46, 4.41, 21.17], [-1.58, 0.0, 21.3], [-3.5, 1.22, 22.09], [-3.5, 7.6, 22.09], [-2.66, 0.0, 22.3], [-0.36, 4.41, 22.54], [-1.2, 3.19, 22.75], [-1.2, 5.63, 22.75], [-3.88, 4.41, 23.54], [-2.17, -0.0, 23.68], [-2.33, 2.65, 24.7], [-2.34, 6.19, 24.66], [-0.63, 2.04, 25.32], [-0.64, 6.79, 25.25], [-1.85, 4.42, 25.27], [-4.27, 0.03, 26.59], [-2.94, 2.42, 26.6], [-2.92, 6.47, 26.58], [-13.73, 1.69, 27.16], [-0.02, 7.03, 27.14], [-1.55, 8.8, 28.03], [-3.38, 1.25, 28.96], [-3.42, 7.62, 28.99], [-2.56, 0.01, 29.15], [-1.93, 8.85, 30.43], [-13.47, 4.42, 7.44], [-9.47, 4.42, 8.73], [-10.33, 3.19, 8.95], [-10.33, 5.64, 8.95], [-13.06, 4.41, 9.86], [-11.49, 2.67, 10.72], [-11.5, 6.15, 10.72], [-9.82, 1.97, 11.33], [-9.83, 6.86, 11.34], [-10.98, 4.41, 11.39], [-13.28, 8.82, 12.68], [-12.11, 2.4, 12.64], [-12.12, 6.41, 12.65], [-9.2, 1.78, 13.25], [-9.2, 7.05, 13.25], [-13.66, 4.41, 14.24], [-10.77, 0.0, 14.37], [-12.69, 1.22, 15.16], [-12.69, 7.6, 15.16], [-11.86, 0.0, 15.37], [-9.56, 4.41, 15.61], [-10.39, 3.19, 15.82], [-10.39, 5.63, 15.82], [-13.07, 4.41, 16.61], [-11.36, 0.0, 16.74], [-11.51, 2.64, 17.72], [-11.51, 6.18, 17.72], [-9.79, 2.09, 18.3], [-9.79, 6.73, 18.3], [-11.08, 4.41, 18.33], [-13.38, 0.0, 19.59], [-12.09, 2.32, 19.61], [-12.09, 6.5, 19.61], [-9.21, 1.77, 20.2], [-9.21, 7.06, 20.2], [-13.66, 4.41, 21.17], [-10.77, 0.0, 21.3], [-12.69, 1.22, 22.09], [-12.69, 7.6, 22.09], [-11.86, 0.0, 22.3], [-9.56, 4.41, 22.54], [-10.39, 3.19, 22.75], [-10.39, 5.63, 22.75], [-13.07, 4.41, 23.54], [-11.36, 0.0, 23.67], [-11.5, 2.63, 24.6], [-11.5, 6.16, 24.66], [-9.8, 1.97, 25.14], [-9.82, 6.8, 25.27], [-10.98, 4.38, 25.21], [-13.3, 8.77, 26.49], [-12.09, 2.38, 26.53], [-12.17, 6.28, 26.54], [-9.24, 1.72, 27.07], [-9.17, 7.11, 27.17], [-10.78, 8.71, 27.77], [-12.45, 1.1, 28.98], [-12.57, 7.5, 28.87], [-11.64, 8.67, 29.03], [-10.82, 8.52, 30.18], [-13.67, 1.82, 56.58], [-11.58, 6.23, 56.58], [-2.27, 8.43, 55.33], [-2.28, 4.02, 55.32], [-11.8, 1.81, 54.52], [-13.44, 6.23, 54.53], [-10.11, 6.23, 52.74], [-1.35, 1.81, 52.74], [-12.63, 4.02, 51.74], [-12.63, 8.43, 51.73], [-1.36, 6.22, 50.69], [-10.11, 1.82, 50.7], [-13.55, 1.82, 49.04], [-11.7, 6.22, 49.03], [-9.18, 8.43, 48.0], [-9.18, 4.02, 48.0], [-11.7, 1.81, 46.96], [-13.55, 6.23, 46.97], [-10.1, 6.23, 45.31], [-1.35, 1.81, 45.3], [-12.63, 4.02, 44.28], [-12.63, 8.43, 44.27], [-1.36, 6.22, 43.23], [-10.11, 1.82, 43.24], [-13.55, 1.82, 41.58], [-11.7, 6.22, 41.57], [-9.18, 8.43, 40.55], [-9.18, 4.02, 40.54], [-11.7, 1.81, 39.5], [-13.55, 6.23, 39.51], [-10.1, 6.23, 37.85], [-1.35, 1.81, 37.85], [-12.59, 4.02, 36.78], [-12.6, 8.43, 36.78], [-1.33, 6.24, 35.8], [-10.03, 1.75, 35.69], [-13.64, 1.84, 34.23], [-11.73, 6.25, 34.01], [-2.3, 8.43, 33.13], [-9.09, 4.04, 33.29], [-11.66, 2.02, 32.33], [-13.65, 6.19, 32.01], [-6.77, 1.82, 56.58], [-4.68, 6.23, 56.58], [-9.17, 8.43, 55.33], [-9.18, 4.02, 55.32], [-4.91, 1.81, 54.52], [-6.55, 6.23, 54.53], [-3.21, 6.23, 52.74], [-8.24, 1.81, 52.74], [-5.73, 4.02, 51.74], [-5.73, 8.43, 51.73], [-8.25, 6.22, 50.69], [-3.21, 1.82, 50.7], [-6.65, 1.82, 49.04], [-4.8, 6.22, 49.03], [-2.28, 8.43, 48.0], [-2.28, 4.02, 48.0], [-4.81, 1.81, 46.96], [-6.66, 6.23, 46.97], [-3.2, 6.23, 45.31], [-8.25, 1.81, 45.3], [-5.73, 4.02, 44.28], [-5.73, 8.43, 44.27], [-8.25, 6.22, 43.23], [-3.21, 1.82, 43.24], [-6.65, 1.82, 41.58], [-4.8, 6.22, 41.57], [-2.28, 8.43, 40.55], [-2.28, 4.02, 40.54], [-4.81, 1.81, 39.5], [-6.66, 6.23, 39.51], [-3.2, 6.23, 37.85], [-8.25, 1.81, 37.85], [-5.75, 4.02, 36.79], [-5.73, 8.44, 36.79], [-8.25, 6.3, 35.77], [-3.23, 1.81, 35.8], [-6.56, 1.78, 34.04], [-4.91, 6.18, 34.04], [-9.13, 8.42, 32.85], [-2.29, 4.04, 33.25], [-4.67, 1.87, 32.02], [-6.62, 5.95, 31.87]], "largest_force_eV_per_A": 0.225}, "notes_on_the_results": {"warnings": ["The joined cell has next to no gap in r²SCAN, so the offsets depend on how the states there are filled."]}, "run_times": ["structure search with the learned potential PET-MAD and D3 (264 atoms): 1,192 s on 16 vCPUs (AMD EPYC).", "r²SCAN+rVV10 potentials and edges of a bulk crystal in our DFT code, 2 runs (6 to 20 atoms): 8 to 13 s each on 16 vCPUs (AMD EPYC, Intel Xeon).", "HSE06 band edges of a bulk crystal in our DFT code, 2 runs (6 to 20 atoms): 12 to 25 s each on 16 vCPUs (AMD EPYC, Intel Xeon).", "r²SCAN+rVV10 relaxation of a slab in our DFT code, 3 runs (84 to 264 atoms): 134 to 2,663 s each on 16 vCPUs (AMD EPYC, Intel Xeon).", "r²SCAN+rVV10 single point of a slab in our DFT code (264 atoms): 366 s on 60 vCPUs (Intel Xeon).", "r²SCAN+rVV10 single point of a slab in our DFT code, 2 runs (84 to 180 atoms): 141 to 180 s each on 16 vCPUs (AMD EPYC)."]}